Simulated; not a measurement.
{"formula": "Ba3Rh2Au2", "space_group": "C2/m", "property": "plasma frequency and Fermi velocity", "method": {"name": "r²SCAN", "program": "The DFT code and BoltzTraP2 26.3.1", "known_error": "In our tests on 28 metals, its plasma frequencies missed the measured ones by 13% in the median and were mostly too high, most of all in the magnets Fe and FeSn, at 1.7 and 2.6 times the measured."}, "notes": ["BoltzTraP2 interpolated the bands from 2670 irreducible k-points. The sums over the Fermi surface are at 300 K, without spin–orbit coupling. The plasma frequency is Drude's, unscreened. All electrons are taken to have one mean free path λ, which isn't calculated. Correlations that make electrons heavier are left out.", "These are the figures of the magnetic order that is given, and can change much with that order."], "caution": "The crystal's structure or ground state is in some doubt; see the notes after the results.", "values": {"plasma_frequency_eV": 2.13, "rms_fermi_velocity_1e5_m_per_s": 3.66, "resistivity_times_mean_free_path_1e-16_ohm_m2": 44.5, "lowest_plasma_frequency_eV": 1.81, "highest_plasma_frequency_eV": 2.63, "resistivity_times_mean_free_path_along_best_axis_1e-16_ohm_m2": 32.6, "resistivity_times_mean_free_path_along_worst_axis_1e-16_ohm_m2": 60.7}, "structure": {"cell": {"a": 11.98, "b": 4.454, "c": 8.702, "beta": 115.21}, "sites": [["Ba", "2a", 0, 0, 0], ["Ba", "4i", 0.1835, 0, 0.6525], ["Rh", "4i", 0.2913, 0, 0.0508], ["Au", "4i", 0.4766, 0, 0.6774]], "relaxed_in": "r²SCAN", "starting_structure": "a guess, made by putting other elements into another crystal's structure, and relaxing or resizing it with learned potentials"}, "ground_state": {"method": "r²SCAN", "program": "dft", "energy_above_hull_meV_per_atom": 13, "magnetic_order": "antiferromagnetic", "kind_of_order_is_decided_in_this_method": false}, "notes_on_the_results": {"notes": ["The plasma frequency is 2.63 eV at 4° from the normal to the ab plane, 1.85 at 4° from a and 1.81 along b, with a root mean square of 2.13. On their own k-mesh, these sums have 0.39 states per eV and atom at the Fermi level.", "The resistivity times λ is 32.6 × 10⁻¹⁶ Ω m² normal to the ab plane, 49.3 along b and 60.7 along a, with a harmonic mean of 44.5.", "The remaining notes are on the crystal's structure and ground state.", "The magnetic order is undecided, since the lowest states are too close to rank with confidence. DFT often gives a metal weak moments that the real one lacks, so this one's may not be real."]}, "run_times": {"this_property": ["r²SCAN single point with band energies, 17 runs (14 atoms, 240 k-points, spin-polarised): from 58 s (bands at 52 k-points) to 96 s (bands at 320 k-points) on 16 vCPUs (AMD EPYC), summing to 22 min.", "BoltzTraP2, band interpolation and Boltzmann transport, 5 runs (14 atoms, 16 bands): from 3 s (52 irreducible k-points) to 47 s (2,670 irreducible k-points) on 4 vCPUs, summing to 67 s.", "Together these used 6.0 vCPU-hours."]}}